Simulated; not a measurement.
{"series": "Ru at the Σ5 (001) twist boundary of fcc metals", "what_changes": "the host", "about": "These values are gathered from the members' own records, and the series may have further members that aren't given here. A pair of members is compared in the methods that have both. The methods disagree on it if two put it in opposite orders, each by more than any stated margin, and it's otherwise too close to tell if one is within that margin. Signs are counted likewise. A percentage is null where the mean size is within the margin. Agreement between methods doesn't show that they're right.", "quantities": [{"quantity": "segregation energy, in eV: the guest's lowest form at the boundary less its lowest in the bulk, so negative where it's bound", "methods_and_checks": ["r²SCAN relaxations, from a learned potential's search, with the other methods as single points on those structures, scaled to their own lattices. They're at 0 K, with one guest in a small periodic cell. In our tests on 14 cases in metals, twice the area moved the lowest segregation energy by 0.04 eV on average (6% of the mean size, and at most 0.20 eV), and the change in the work of separation by 0.05 eV on average (5% of the mean size, and at most 0.39 eV). Harder searches on other potentials found a form over 0.05 eV lower, in the bulk or at the boundary, in none of 40 random cases, and on the faces in 1 of 40. This sort missed its lab check, of segregation energies in metals. Differences between guests' enthalpies in one metal were off by 0.43 eV, or 139% of their measured size. The median of three of our higher-energy boundaries stood for a polycrystal. Ours is the lowest site's energy at 0 K, while a measurement is made hot, and averages over many sites."], "members": [{"member": "Cu", "r²SCAN": -0.09, "PBEsol": -0.05, "RPBE": 0.03}, {"member": "Rh", "r²SCAN": -0.07, "PBEsol": -0.07, "RPBE": -0.07}, {"member": "Ir", "r²SCAN": -0.05, "PBEsol": -0.04, "RPBE": -0.04}], "agreement": {"margin": 0.05, "all methods": {"on_each_member's_sign": {"agree": 1, "disagree": 0, "too_close_to_tell": 2}, "on_each_pair's_order": {"agree": 0, "disagree": 0, "too_close_to_tell": 3}}, "PBEsol against r²SCAN": {"on_each_member's_sign": {"agree": 1, "disagree": 0, "too_close_to_tell": 2}, "on_each_pair's_order": {"agree": 0, "disagree": 0, "too_close_to_tell": 3}, "mean_difference": 0.0167, "mean_absolute_difference_as_percent_of_the_mean_size": 23.8, "mean_absolute_difference_in_changes_between_members_as_percent_of_their_mean_size": null}, "RPBE against r²SCAN": {"on_each_member's_sign": {"agree": 1, "disagree": 0, "too_close_to_tell": 2}, "on_each_pair's_order": {"agree": 0, "disagree": 0, "too_close_to_tell": 3}, "mean_difference": 0.0433, "mean_absolute_difference_as_percent_of_the_mean_size": 61.9, "mean_absolute_difference_in_changes_between_members_as_percent_of_their_mean_size": null}}}, {"quantity": "change in the ideal work of separation, in eV for each guest, when the boundary is parted into two free faces, with the guest in its lowest form on or just under either face", "methods_and_checks": ["r²SCAN relaxations, from a learned potential's search, with the other methods as single points on those structures, scaled to their own lattices. They're at 0 K, with one guest in a small periodic cell. In our tests on 14 cases in metals, twice the area moved the lowest segregation energy by 0.04 eV on average (6% of the mean size, and at most 0.20 eV), and the change in the work of separation by 0.05 eV on average (5% of the mean size, and at most 0.39 eV). Harder searches on other potentials found a form over 0.05 eV lower, in the bulk or at the boundary, in none of 40 random cases, and on the faces in 1 of 40. This sort passed its lab check, of the sign of a guest's effect on cohesion in metals. Most of those measurements are loose, and the size of the change is unchecked."], "members": [{"member": "Cu", "r²SCAN": 0.04, "PBEsol": 0.0, "RPBE": -0.08}, {"member": "Rh", "r²SCAN": -0.05, "PBEsol": -0.04, "RPBE": -0.04}, {"member": "Ir", "r²SCAN": -0.02, "PBEsol": -0.02, "RPBE": -0.03}], "agreement": {"margin": 0.05, "all methods": {"on_each_member's_sign": {"agree": 0, "disagree": 0, "too_close_to_tell": 3}, "on_each_pair's_order": {"agree": 0, "disagree": 0, "too_close_to_tell": 3}}, "PBEsol against r²SCAN": {"on_each_member's_sign": {"agree": 0, "disagree": 0, "too_close_to_tell": 3}, "on_each_pair's_order": {"agree": 0, "disagree": 0, "too_close_to_tell": 3}, "mean_difference": -0.01, "mean_absolute_difference_as_percent_of_the_mean_size": null, "mean_absolute_difference_in_changes_between_members_as_percent_of_their_mean_size": 55.6}, "RPBE against r²SCAN": {"on_each_member's_sign": {"agree": 0, "disagree": 0, "too_close_to_tell": 3}, "on_each_pair's_order": {"agree": 0, "disagree": 0, "too_close_to_tell": 3}, "mean_difference": -0.04, "mean_absolute_difference_as_percent_of_the_mean_size": null, "mean_absolute_difference_in_changes_between_members_as_percent_of_their_mean_size": 144.4}}}]}